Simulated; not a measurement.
{"material": "Immm Nb₃B₄(001) on P-4m2 AlGaAs₂(112) [zincblende (110)]", "family": "metals on semiconductors and insulators", "design": {"substrate": "AlGaAs2", "film": "Nb3B4", "fit": 1}, "method": "One abrupt interface between two stoichiometric slabs in vacuum, at 0 K, with the film strained to the substrate. Indices are on the axes of each space group's standard setting. Each crystal was relaxed beforehand in r²SCAN+rVV10 in VASP. The learned potential PET-MAD ranked its faces and endings, and with D3 chose the arrangement, and but for magnetic metals and some other magnets set the film's thinning and inner displacements and each slab's far face, which DFT holds as they are. r²SCAN+rVV10 in our DFT code (PAW, 480 eV, dipole correction) relaxed up to 6 Å on each side of the interface, and the same atoms of each slab alone, for up to three pairs of endings. The values are those of the pair with the highest work of separation less the cost of its two cuts, which is the potential's less what the bare slabs gain in DFT. Band edges are those of the unstrained bulk crystals in HSE06, plus any spin–orbit shift from r²SCAN in VASP, lined up by the atoms' potentials in each slab's middle, and followed to the interface along any field there.", "check_against_measurements": {"summary": "The barriers were compared with published measurements on 249 pairs, whatever face was measured and with a pair's two barriers related by its measured gap, and were 0.45 eV off for electrons and 0.53 for holes (root mean square), with the largest misses on wide gaps. Their differences between two substrates under one metal beat predicting none, though for electrons only narrowly without the gaps of over 5 eV, but those between two metals on one substrate didn't: they were 0.44 eV off against 0.38, though 70% of those measured at 0.2 eV or more had the right sign. The works were compared with those of 62 pairs, mostly from liquid drops on ceramics or glass and then raised by 28% (the median by which the solid metals' calculated surface energies exceed their liquids' measured surface tensions), and were 0.76 J/m² too high on average, most of all on nitrides, SiC and diamond, and their differences were worse than predicting none (1.04 against 0.54 J/m²). The dipole is unchecked. Where two metals' barriers were calculated to differ by 0.65 eV or more, the measured difference was typically a third of that, so a ranking of metals is the calculation's, and may not hold in real contacts. The 25 electron barriers that were calculated at 0.6 eV or less, with 1.5 eV or more for holes, were 0.5 eV too low on average. About a fifth of the library was added after this comparison: most of its magnets, ordered alloys and semimetals, every crystal of over 24 atoms, and those with Pr, Nd or a noble gas. Eleven electron barriers with those metals, seven of them Cr's, were then 0.77 eV off, or 0.43 without Cr on BN, which was 2.2 eV too low. Three more were stopped unfinished.", "properties": {"electron barrier": {"bar": "missed, with an error in a change of substrate of 0.63 eV, against a bar of 0.40 and 1.31 for predicting no change", "least_change_taken_as_resolved": "0.65 eV"}, "hole barrier": {"bar": "missed, with an error in a change of substrate of 0.80 eV, against a bar of 0.40 and 1.71 for predicting no change", "least_change_taken_as_resolved": "0.8 eV"}}, "failed": {"a barrier's change between two metals on one substrate": "an error of 0.44 eV, against a bar of 0.40 and 0.38 for predicting no change", "work of separation": "an error in a change of 1.04 J/m², against a bar of 0.45 and 0.54 for predicting no change"}}, "known_limit": "Against measurements of liquid metals on crystals with a gap, this method's works of separation did worse than predicting no change. They are those of ideal, clean faces, and can be many times the measured ones, above all on diamond, SiC and nitrides.", "warnings": ["AlGaAs₂ is a small ordered cell, which stands for a crystal whose mixed atoms are usually disordered. Its gap and band edges may differ from a random one's by a few tenths of an eV.", "Nothing tests how far the two crystals would react in time, or whether this interface could be grown. Other faces, endings or oxygen contents can give very different values."], "caution": "Some of these results are doubtful; see the notes after them.", "substrate": {"formula": "AlGaAs2", "space_group": "P-4m2", "lattice_lengths_A": [3.996, 3.996, 5.672], "face": "(112)", "cells_in_the_ending": 1, "outer_planes_before_relaxing": "AlGaAs₂, AlGaAs₂ at 2.0 Å", "on_the_relaxed_bare_face": "each element's outermost atom lies at a depth of 0.0 Å for As, 0.7 Å for Ga and 0.7 Å for Al", "hse06_gap_eV": 1.75, "r2scan_rvv10_gap_without_spin_orbit_coupling_eV": 1.46, "spin_orbit_coupling_included": true, "bare_ionisation_energy_eV": 5.46, "bare_electron_affinity_eV": 3.71}, "film": {"formula": "Nb3B4", "space_group": "Immm", "lattice_lengths_A": [3.141, 3.298, 14.069], "face": "(001)", "cells_in_the_ending": 1, "outer_planes_before_relaxing": "Nb, B at 0.7 Å, B at 1.7 Å, Nb at 2.6 Å", "on_the_relaxed_bare_face": "each element's outermost atom lies at a depth of 0.0 Å for Nb and 0.7 Å for B", "note": "The lattice lengths are the unstrained crystal's, and the bare levels the strained film's.", "bare_work_function_eV": 4.26}, "fit": "9 cells of Nb₃B₄(001) on 2 of AlGaAs₂(112), with [310] along [20-1], in 90.5 Å² and 214 atoms; the film is strained by −0.9% and −2.0% in the plane and +0.8% along its normal", "values": {"electron_barrier_eV": 1.04, "hole_barrier_eV": 0.71, "work_of_separation_J_per_m2": 2.86, "shortest_distance_across_A": 2.59, "interface_dipole_eV": -0.49}, "standard_errors": {}, "definitions": {"electron_barrier_eV": "The substrate's conduction edge less the Fermi level.", "hole_barrier_eV": "The Fermi level less the substrate's valence edge.", "work_of_separation_J_per_m2": "The energy to part the interface into two relaxed slabs, with the film still strained.", "shortest_distance_across_A": "The shortest distance between an atom of the substrate and one of the film.", "interface_dipole_eV": "How far joining raises the film's levels against the substrate's, from where a common vacuum level puts them."}, "search": ["the learned potential PET-MAD, with D3's dispersion, relaxed 32 placings, and has a work of separation of 2.71 J/m² for this one", "AlGaAs₂ ends, before relaxing and in one cell of its face, in AlGaAs₂, AlGaAs₂ at 2.0 Å", "Nb₃B₄ ends, before relaxing and in one cell of its face, in Nb, B at 0.7 Å, B at 1.7 Å, Nb at 2.6 Å", "AlGaAs₂'s indices are on its ordered cell's axes, and its (112) is the (110) face of its parent zincblende"], "other_endings": [], "bonding": "shortest distance across 2.59 Å (B–Al, the film's atom first); contacts within 1.17 times their covalent radii and 0.7 Å of both atoms' shortest: Nb–As 15.5 per nm² at 2.66–3.02 Å, Nb–Al 8.8 per nm² at 2.72–3.01 Å, Nb–Ga 6.6 per nm² at 2.72–2.99 Å", "structure": {"cell_A": [[5.651, 8.007, 0.0], [-5.651, 8.007, 0.0], [0.0, 0.0, 48.0]], "symbols": "As Ga Al As As Ga Al As As Ga Al As As Ga Al As As Ga Al As As Ga Al As As Ga Al As As Ga Al As As Ga Al As As Ga Al As As Ga Al As As Ga Al As As Ga Al As As Ga Al As As Ga Al As As Ga Al As As Ga Al As As Ga Al As As Ga Al As As Ga Al As As Ga Al As As Ga Al As Nb B B Nb B B Nb Nb B B Nb B B Nb Nb B B Nb B B Nb Nb B B Nb B B Nb Nb B B Nb B B Nb Nb B B Nb B B Nb Nb B B Nb B B Nb Nb B B Nb B B Nb Nb B B Nb B B Nb Nb B B Nb B B Nb Nb B B Nb B B Nb Nb B B Nb B B Nb Nb B B Nb B B Nb Nb B B Nb B B Nb Nb B B Nb B B Nb Nb B B Nb B B Nb Nb B B Nb B B Nb Nb B B Nb B B Nb", "substrate_atoms": 88, "positions_from_the_learned_potential_A": [[-1.61, 9.97, 6.73], [-0.42, 3.95, 7.41], [-0.42, 7.97, 7.4], [4.07, 5.96, 6.73], [1.42, 7.96, 8.97], [-2.81, 9.96, 8.88], [2.84, 5.96, 8.86], [1.42, 3.96, 8.98], [-1.45, 13.96, 10.93], [-0.02, 7.95, 10.98], [-0.01, 3.96, 10.98], [-1.43, 9.97, 10.95], [1.41, 3.95, 12.96], [2.83, 5.95, 12.96], [-2.83, 9.96, 12.96], [1.41, 7.96, 12.96], [-1.41, 9.96, 14.96], [0.0, 3.96, 14.96], [0.0, 7.96, 14.96], [-1.41, 13.97, 14.96], [1.41, 7.97, 16.96], [-2.83, 9.97, 16.96], [2.83, 5.97, 16.96], [1.41, 3.97, 16.97], [-1.41, 13.98, 18.96], [0.0, 7.98, 18.96], [0.0, 3.97, 18.96], [-1.41, 9.98, 18.97], [1.41, 3.98, 20.96], [2.83, 5.98, 20.97], [-2.83, 9.99, 20.97], [1.41, 7.99, 20.97], [-1.42, 10.03, 22.98], [0.0, 3.92, 22.97], [-0.06, 8.01, 22.91], [4.2, 5.98, 22.99], [1.29, 7.97, 24.9], [-2.74, 10.1, 25.05], [2.63, 5.92, 24.89], [1.24, 3.9, 25.08], [3.95, 6.15, 26.86], [0.32, 15.47, 26.89], [0.2, 3.39, 27.36], [-1.41, 10.46, 27.27], [4.04, 9.97, 6.73], [-0.42, 11.96, 7.41], [5.23, 7.97, 7.4], [-1.58, 5.96, 6.73], [-4.23, 7.96, 8.97], [2.84, 9.96, 8.88], [-2.81, 5.96, 8.86], [1.42, 11.97, 8.98], [-1.45, 5.95, 10.93], [-0.02, 15.96, 10.98], [-0.01, 11.97, 10.98], [4.22, 9.97, 10.95], [1.41, 11.96, 12.96], [-2.83, 5.95, 12.96], [2.83, 9.96, 12.96], [-4.24, 7.96, 12.96], [4.24, 9.96, 14.96], [0.0, 11.97, 14.96], [0.0, 15.97, 14.96], [-1.41, 5.96, 14.96], [-4.24, 7.97, 16.96], [2.83, 9.97, 16.96], [-2.83, 5.97, 16.96], [1.41, 11.98, 16.97], [-1.41, 5.97, 18.96], [0.0, 15.98, 18.96], [0.0, 11.98, 18.96], [4.24, 9.98, 18.97], [1.41, 11.99, 20.96], [-2.83, 5.98, 20.97], [2.83, 9.99, 20.97], [-4.24, 7.99, 20.97], [4.24, 9.94, 22.97], [-0.01, 12.02, 22.97], [0.02, 15.97, 22.97], [-1.34, 5.96, 22.91], [-4.1, 8.02, 24.86], [2.74, 9.93, 24.88], [-2.72, 6.0, 24.87], [1.49, 12.04, 24.93], [-1.86, 6.14, 27.24], [0.76, 7.75, 27.29], [1.24, 12.46, 27.34], [3.38, 9.77, 27.3], [-1.82, 6.11, 41.27], [-2.13, 3.88, 40.55], [-0.87, 4.78, 39.61], [-3.07, 5.22, 38.7], [2.26, 11.0, 37.79], [-4.01, 6.56, 36.84], [1.32, 12.34, 36.1], [-2.13, 3.89, 34.26], [-1.82, 6.11, 33.52], [-3.08, 5.22, 32.57], [-2.75, 7.45, 31.66], [-3.08, 5.21, 30.74], [1.31, 12.34, 29.78], [-3.97, 6.58, 29.04], [0.07, 3.44, 41.27], [-0.25, 1.22, 40.55], [1.01, 2.11, 39.61], [-1.19, 2.55, 38.7], [4.15, 8.34, 37.79], [-2.13, 3.89, 36.84], [3.21, 9.67, 36.1], [-0.25, 1.22, 34.26], [0.07, 3.44, 33.52], [-1.19, 2.55, 32.56], [-0.87, 4.77, 31.65], [-1.19, 2.56, 30.73], [3.21, 9.67, 29.89], [-2.13, 3.92, 29.0], [-3.7, 8.78, 41.27], [-4.01, 6.55, 40.55], [-2.76, 7.44, 39.61], [-4.95, 7.89, 38.7], [0.38, 13.67, 37.79], [-0.25, 1.22, 36.84], [-0.56, 15.01, 36.1], [-4.01, 6.56, 34.26], [-3.7, 8.78, 33.52], [-4.96, 7.89, 32.56], [1.01, 2.11, 31.65], [-4.95, 7.89, 30.75], [-0.56, 15.0, 29.85], [-0.22, 1.21, 29.02], [1.32, 12.34, 41.27], [1.01, 10.11, 40.55], [2.27, 11.0, 39.61], [0.07, 11.45, 38.7], [-0.25, 9.22, 37.79], [-0.87, 12.78, 36.84], [-1.19, 10.56, 36.1], [1.01, 10.11, 34.26], [1.32, 12.34, 33.52], [0.07, 11.45, 32.56], [0.38, 13.66, 31.63], [0.08, 11.45, 30.72], [-1.17, 10.55, 29.9], [-0.94, 12.75, 28.95], [3.21, 9.67, 41.27], [2.89, 7.44, 40.55], [4.15, 8.33, 39.61], [1.95, 8.78, 38.7], [1.64, 6.56, 37.79], [1.01, 10.12, 36.84], [0.7, 7.89, 36.1], [2.89, 7.45, 34.26], [3.21, 9.67, 33.51], [1.95, 8.78, 32.57], [2.26, 11.01, 31.63], [1.95, 8.79, 30.73], [0.7, 7.9, 29.84], [1.0, 10.1, 28.97], [-0.56, 15.01, 41.27], [-0.87, 12.78, 40.55], [0.38, 13.67, 39.61], [3.84, 6.11, 38.7], [-2.13, 11.89, 37.79], [2.89, 7.45, 36.84], [2.58, 5.22, 36.1], [-0.87, 12.78, 34.26], [-0.56, 15.0, 33.51], [3.83, 6.11, 32.56], [4.15, 8.33, 31.64], [3.82, 6.11, 30.71], [2.55, 5.22, 29.81], [2.92, 7.47, 28.95], [0.7, 7.89, 41.27], [0.38, 5.66, 40.55], [1.64, 6.55, 39.61], [-0.56, 7.0, 38.7], [-0.88, 4.78, 37.79], [-1.5, 8.34, 36.84], [-1.82, 6.11, 36.1], [0.38, 5.67, 34.26], [0.7, 7.89, 33.52], [-0.55, 7.0, 32.58], [-0.24, 9.22, 31.64], [-0.55, 7.01, 30.75], [-1.81, 6.11, 29.93], [-1.49, 8.32, 29.01], [2.58, 5.22, 41.27], [-3.39, 11.0, 40.55], [-2.13, 11.89, 39.61], [1.32, 4.33, 38.7], [1.01, 2.11, 37.79], [0.38, 5.67, 36.84], [0.07, 3.44, 36.1], [-3.38, 11.0, 34.26], [2.58, 5.22, 33.51], [1.32, 4.34, 32.56], [1.64, 6.56, 31.63], [1.31, 4.33, 30.72], [0.06, 3.44, 29.81], [0.32, 5.68, 29.02], [-1.19, 10.56, 41.27], [-1.5, 8.33, 40.55], [-0.25, 9.22, 39.61], [-2.44, 9.67, 38.7], [-2.76, 7.45, 37.79], [-3.39, 11.0, 36.84], [-3.7, 8.78, 36.1], [-1.5, 8.34, 34.26], [-1.19, 10.56, 33.52], [-2.45, 9.67, 32.57], [-2.13, 11.9, 31.64], [-2.43, 9.65, 30.75], [-3.68, 8.78, 29.85], [-3.36, 10.97, 29.05]], "relaxed_positions_A": [[-1.61, 9.97, 6.73], [-0.42, 3.95, 7.41], [-0.42, 7.97, 7.4], [4.07, 5.96, 6.73], [1.42, 7.96, 8.97], [-2.81, 9.96, 8.88], [2.84, 5.96, 8.86], [1.42, 3.96, 8.98], [-1.45, 13.96, 10.93], [-0.02, 7.95, 10.98], [-0.01, 3.96, 10.98], [-1.43, 9.97, 10.95], [1.41, 3.95, 12.96], [2.83, 5.95, 12.96], [-2.83, 9.96, 12.96], [1.41, 7.96, 12.96], [-1.41, 9.96, 14.96], [0.0, 3.96, 14.96], [0.0, 7.96, 14.96], [-1.41, 13.97, 14.96], [1.41, 7.97, 16.96], [-2.83, 9.97, 16.96], [2.83, 5.97, 16.96], [1.41, 3.97, 16.97], [-1.41, 13.98, 18.96], [0.0, 7.98, 18.96], [0.0, 3.97, 18.96], [-1.41, 9.98, 18.97], [1.41, 3.98, 20.96], [2.83, 5.98, 20.97], [-2.83, 9.99, 20.97], [1.41, 7.99, 20.97], [-1.42, 10.04, 22.97], [0.01, 3.92, 22.95], [-0.07, 8.02, 22.9], [4.21, 5.99, 23.0], [1.3, 7.98, 24.88], [-2.71, 10.11, 25.06], [2.65, 5.92, 24.91], [1.24, 3.91, 25.04], [4.0, 6.17, 26.87], [0.34, 15.57, 26.9], [0.26, 3.41, 27.3], [-1.47, 10.43, 27.29], [4.04, 9.97, 6.73], [-0.42, 11.96, 7.41], [5.23, 7.97, 7.4], [-1.58, 5.96, 6.73], [-4.23, 7.96, 8.97], [2.84, 9.96, 8.88], [-2.81, 5.96, 8.86], [1.42, 11.97, 8.98], [-1.45, 5.95, 10.93], [-0.02, 15.96, 10.98], [-0.01, 11.97, 10.98], [4.22, 9.97, 10.95], [1.41, 11.96, 12.96], [-2.83, 5.95, 12.96], [2.83, 9.96, 12.96], [-4.24, 7.96, 12.96], [4.24, 9.96, 14.96], [0.0, 11.97, 14.96], [0.0, 15.97, 14.96], [-1.41, 5.96, 14.96], [-4.24, 7.97, 16.96], [2.83, 9.97, 16.96], [-2.83, 5.97, 16.96], [1.41, 11.98, 16.97], [-1.41, 5.97, 18.96], [0.0, 15.98, 18.96], [0.0, 11.98, 18.96], [4.24, 9.98, 18.97], [1.41, 11.99, 20.96], [-2.83, 5.98, 20.97], [2.83, 9.99, 20.97], [-4.24, 7.99, 20.97], [4.25, 9.94, 22.96], [-0.01, 12.03, 22.97], [0.03, 15.97, 22.98], [-1.34, 5.96, 22.9], [-4.08, 8.04, 24.87], [2.78, 9.94, 24.91], [-2.7, 6.02, 24.89], [1.51, 12.03, 24.92], [-1.91, 6.13, 27.28], [0.81, 7.69, 27.26], [1.15, 12.53, 27.27], [3.47, 9.78, 27.3], [-1.83, 6.1, 41.36], [-2.14, 3.88, 40.63], [-0.88, 4.77, 39.7], [-3.08, 5.21, 38.78], [2.25, 11.0, 37.88], [-4.03, 6.55, 36.92], [1.31, 12.33, 36.18], [-2.14, 3.88, 34.34], [-1.83, 6.1, 33.58], [-3.08, 5.21, 32.63], [-2.77, 7.44, 31.72], [-3.09, 5.2, 30.78], [1.3, 12.33, 29.85], [-3.97, 6.56, 29.07], [0.06, 3.43, 41.36], [-0.26, 1.21, 40.63], [1.0, 2.1, 39.7], [-1.2, 2.54, 38.78], [4.14, 8.33, 37.88], [-2.14, 3.88, 36.92], [3.2, 9.66, 36.18], [-0.26, 1.21, 34.34], [0.06, 3.43, 33.58], [-1.2, 2.55, 32.62], [-0.88, 4.76, 31.72], [-1.2, 2.55, 30.77], [3.19, 9.67, 29.93], [-2.14, 3.91, 29.03], [-3.71, 8.77, 41.36], [-4.02, 6.55, 40.63], [-2.77, 7.44, 39.7], [-4.97, 7.88, 38.78], [0.37, 13.66, 37.88], [-0.26, 1.21, 36.92], [-0.57, 15.0, 36.18], [-4.02, 6.55, 34.34], [-3.71, 8.78, 33.58], [-4.97, 7.88, 32.63], [1.0, 2.1, 31.71], [-4.96, 7.88, 30.78], [-0.56, 15.0, 29.87], [-0.24, 1.23, 29.05], [1.31, 12.33, 41.36], [1.0, 10.1, 40.63], [2.25, 10.99, 39.7], [0.06, 11.44, 38.78], [-0.26, 9.22, 37.88], [-0.89, 12.78, 36.92], [-1.2, 10.55, 36.18], [1.0, 10.11, 34.34], [1.31, 12.33, 33.58], [0.06, 11.44, 32.62], [0.37, 13.66, 31.69], [0.07, 11.43, 30.77], [-1.18, 10.54, 29.94], [-0.94, 12.74, 29.0], [3.2, 9.66, 41.36], [2.88, 7.44, 40.63], [4.14, 8.33, 39.7], [1.94, 8.77, 38.78], [1.63, 6.55, 37.88], [1.0, 10.11, 36.92], [0.68, 7.88, 36.18], [2.88, 7.44, 34.34], [3.19, 9.66, 33.57], [1.94, 8.77, 32.62], [2.25, 11.0, 31.7], [1.93, 8.78, 30.76], [0.68, 7.9, 29.89], [0.98, 10.1, 28.98], [-0.57, 15.0, 41.36], [-0.89, 12.77, 40.63], [0.37, 13.66, 39.7], [3.82, 6.1, 38.78], [-2.14, 11.89, 37.88], [2.88, 7.44, 36.92], [2.57, 5.21, 36.18], [-0.88, 12.78, 34.34], [-0.57, 15.0, 33.57], [3.83, 6.11, 32.61], [4.13, 8.32, 31.7], [3.82, 6.1, 30.74], [2.54, 5.21, 29.86], [2.9, 7.46, 28.97], [0.68, 7.88, 41.36], [0.37, 5.66, 40.63], [1.63, 6.55, 39.7], [-0.57, 6.99, 38.78], [-0.89, 4.77, 37.88], [-1.51, 8.33, 36.92], [-1.83, 6.1, 36.18], [0.37, 5.66, 34.34], [0.69, 7.88, 33.58], [-0.57, 6.99, 32.62], [-0.25, 9.22, 31.71], [-0.56, 6.99, 30.78], [-1.81, 6.1, 29.96], [-1.51, 8.32, 29.04], [2.57, 5.21, 41.36], [-3.4, 10.99, 40.63], [-2.14, 11.88, 39.7], [1.31, 4.32, 38.78], [1.0, 2.1, 37.88], [0.37, 5.66, 36.92], [0.06, 3.44, 36.18], [-3.4, 11.0, 34.34], [2.57, 5.22, 33.57], [1.31, 4.33, 32.62], [1.63, 6.56, 31.69], [1.3, 4.33, 30.77], [0.05, 3.45, 29.88], [0.32, 5.66, 29.05], [-1.2, 10.55, 41.36], [-1.51, 8.33, 40.63], [-0.26, 9.22, 39.7], [-2.45, 9.66, 38.78], [-2.77, 7.44, 37.88], [-3.4, 11.0, 36.92], [-3.71, 8.77, 36.18], [-1.51, 8.33, 34.34], [-1.2, 10.55, 33.58], [-2.45, 9.66, 32.63], [-2.14, 11.89, 31.7], [-2.45, 9.66, 30.79], [-3.7, 8.77, 29.89], [-3.38, 10.97, 29.08]], "largest_force_eV_per_A": 0.021}, "notes_on_the_results": {"warnings": ["The joined cell has rearranged, moving an atom of Al in AlGaAs₂ by 1.3 Å, and another search could end elsewhere.", "The crystals have begun to react or mix, and the values include that. These atoms have lost at least half of their shortest bonds to their own crystal, and are bonded to the other: 1 As of AlGaAs₂ (from Al to Nb)."]}, "run_times": ["structure search with the learned potential PET-MAD and D3 (214 atoms): 339 s on 16 vCPUs (AMD EPYC).", "r²SCAN+rVV10 potentials and edges of a bulk crystal in our DFT code (4 atoms): 7 s on 16 vCPUs (Intel Xeon).", "HSE06 band edges of a bulk crystal in our DFT code (4 atoms): 9 s on 16 vCPUs (AMD EPYC).", "r²SCAN+rVV10 relaxation of a slab in our DFT code, 3 runs (88 to 214 atoms): 77 to 590 s each on 16 vCPUs (Intel Xeon).", "r²SCAN+rVV10 single point of a slab in our DFT code (214 atoms): 421 s on 60 vCPUs (Intel Xeon).", "r²SCAN+rVV10 single point of a slab in our DFT code, 2 runs (88 to 126 atoms): 43 to 101 s each on 16 vCPUs (AMD EPYC)."]}